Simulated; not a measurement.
{"title": "Ordered monolayers of R–COOH (R = ethyl) on bare Cu(100)", "method": "Plane-wave PAW DFT in VASP 6.6.1, at 0 K with no vibrations. rev-vdW-DF2 relaxed the structures, and r²SCAN+rVV10, optB88-vdW and BEEF-vdW are single points on those. The three vdW-DFs use VASP's recommended PAW datasets at 500 eV, and r²SCAN+rVV10 harder ones at 600 eV. The single points have real-space projectors, a dipole correction and on a metal a finer mesh of k-points than the relaxations. Smearing is Gaussian, of 0.15 eV on a metal and otherwise 0.03, and energies are extrapolated to none. At each density, rigid molecules with extended chains were packed from random starts, the learned potential PET-MAD-S with D3 relaxed and varied the best of those, and DFT relaxed the lowest few. The free molecule is the lowest of up to four conformers, with its chain extended.", "known_errors": "This kind of calculation missed our marks against measured monolayers, each of which was compared at its measured density, or else at the one with the lowest energy per molecule. For 33 layers the change of work function was off by 0.5 to 0.6 eV (69 to 87%, by the functional), mostly too negative, which is about as poor as guessing one value. Only 8 of those were measured from a clean face, and there rev-vdW-DF2 was off by 0.4 eV (56%). The tilts of 22 were off by 23° (109%), mostly too large. The thicknesses of 13 were off by 18%, and the densities of 18 by 19%, both mostly too small. The energies are unchecked. A second, harder search of 55 random layers found a packing over 0.1 eV lower for 3 of them, by up to 0.3 eV (16%). It moved their changes of work function, which depend strongly on the packing, by about 0.14 eV (12%) on average, and by up to 1.6 eV. Finer k-points moved 16 layers' energies by at most 0.02 eV (0.3% on average). The layer is a perfect crystal with at most three molecules in its cell, on a flat face. So small a cell can space the heads unevenly, which overstates a layer's crowding. A real layer has disordered chains, domains and pinholes, and may rebuild the face, as thiolates do on Cu, Ag and Au by binding adatoms. The search started from the stated form of the head, with acidic protons free to move, so another form may be lower. No barrier to forming the layer, or to its falling apart, was calculated. The energies leave out the entropy that a gas loses on binding, and any solvent, so they don't by themselves say which density forms. ", "face": {"name": "bare Cu(100)", "made": "The slab was cut from the bulk crystal, with 4 atomic layers. The lowest 2 are held at the bulk's places. It keeps the lattice constants of r²SCAN+rVV10, and was relaxed again in each layer's own cell."}, "molecule": {"formula": "C₃H₆O₂", "smiles": "OC(=O)CC", "R": "ethyl"}, "equation": "R–COOH → RCOO* + ½ H₂", "notation": "* marks what is on the face, and a negative energy is downhill from the clean face and the gas. A tilt is from the face's normal, and the thickness runs from the clean face's highest atom to each molecule's highest, both other than H, and is averaged over the cell's molecules. The change of work function is that of the vacuum level over the face, against that under the slab.", "layers": [{"molecules_per_nm²": 5.26, "area_per_molecule_Å²": 19.0, "molecules_in_the_cell": 2, "k_points": "6×8", "energy_of_the_equation_per_molecule_eV": {"rev-vdW-DF2": -1.06, "r²SCAN+rVV10": -1.34, "optB88-vdW": -1.25, "BEEF-vdW": -0.74}, "energy_per_area_in_rev-vdW-DF2_eV_per_nm²": -5.6, "change_of_work_function_eV": {"rev-vdW-DF2": -0.85, "r²SCAN+rVV10": -0.89, "optB88-vdW": -0.79, "BEEF-vdW": -0.66}, "work_function_of_the_clean_slab_eV": {"rev-vdW-DF2": 4.81, "r²SCAN+rVV10": 4.67, "optB88-vdW": 4.83, "BEEF-vdW": 4.74}, "thickness_Å": 4.4, "each_molecule's_bonds_to_the_face_Å": ["O–Cu 1.97, O–Cu 1.98", "O–Cu 2.01, O–Cu 2.07, O–Cu 2.12"], "packings_relaxed_with_the_potential": 78, "DFT's_other_packings_above_it_eV_per_molecule": [0.0, 0.02]}, {"molecules_per_nm²": 4.51, "area_per_molecule_Å²": 22.2, "molecules_in_the_cell": 2, "k_points": "5×7", "energy_of_the_equation_per_molecule_eV": {"rev-vdW-DF2": -1.05, "r²SCAN+rVV10": -1.31, "optB88-vdW": -1.24, "BEEF-vdW": -0.76}, "energy_per_area_in_rev-vdW-DF2_eV_per_nm²": -4.7, "change_of_work_function_eV": {"rev-vdW-DF2": -0.84, "r²SCAN+rVV10": -0.88, "optB88-vdW": -0.8, "BEEF-vdW": -0.66}, "work_function_of_the_clean_slab_eV": {"rev-vdW-DF2": 4.81, "r²SCAN+rVV10": 4.65, "optB88-vdW": 4.83, "BEEF-vdW": 4.73}, "thickness_Å": 4.1, "each_molecule's_bonds_to_the_face_Å": ["O–Cu 2.00, O–Cu 2.08, O–Cu 2.17", "O–Cu 1.97, O–Cu 1.98"], "packings_relaxed_with_the_potential": 80, "DFT's_other_packings_above_it_eV_per_molecule": [0.0, 0.01]}, {"molecules_per_nm²": 3.94, "area_per_molecule_Å²": 25.4, "molecules_in_the_cell": 1, "k_points": "8×9", "energy_of_the_equation_per_molecule_eV": {"rev-vdW-DF2": -1.02, "r²SCAN+rVV10": -1.3, "optB88-vdW": -1.21, "BEEF-vdW": -0.71}, "energy_per_area_in_rev-vdW-DF2_eV_per_nm²": -4.0, "change_of_work_function_eV": {"rev-vdW-DF2": -1.07, "r²SCAN+rVV10": -1.12, "optB88-vdW": -1.04, "BEEF-vdW": -0.89}, "work_function_of_the_clean_slab_eV": {"rev-vdW-DF2": 4.81, "r²SCAN+rVV10": 4.66, "optB88-vdW": 4.82, "BEEF-vdW": 4.73}, "thickness_Å": 3.7, "each_molecule's_bonds_to_the_face_Å": ["O–Cu 2.01, O–Cu 2.07, O–Cu 2.15"], "packings_relaxed_with_the_potential": 56, "DFT's_other_packings_above_it_eV_per_molecule": [0.05, 0.06]}], "between_the_densities": {"molecules_per_nm²_with_the_lowest_energy_per_molecule": {"rev-vdW-DF2": 5.26, "r²SCAN+rVV10": 5.26, "optB88-vdW": 5.26, "BEEF-vdW": 4.51}, "one_density_is_within_0.05_eV_of_the_lowest_in_every_method": true, "energy_of_each_added_molecule_eV": {"from 3.94 to 4.51 per nm²": {"rev-vdW-DF2": -1.2, "r²SCAN+rVV10": -1.4, "optB88-vdW": -1.4, "BEEF-vdW": -1.1}, "from 4.51 to 5.26 per nm²": {"rev-vdW-DF2": -1.1, "r²SCAN+rVV10": -1.5, "optB88-vdW": -1.4, "BEEF-vdW": -0.6}}, "note": "An added molecule's energy is a small difference between two layers, which magnifies their errors several times."}, "structure_of_one_layer": {"molecules_per_nm²": 4.51, "cell_Å": [[-7.552, 2.518, 0.0], [-2.518, -5.035, 0.0], [0.0, 0.0, 30.0]], "atoms_Å": ["Cu -6.29 -1.26 1.00 held", "Cu -5.04 0.00 2.78 held", "Cu -3.80 1.25 4.65", "Cu -5.03 -2.55 6.33", "Cu -6.29 1.26 1.00 held", "Cu -7.55 -2.52 2.78 held", "Cu -6.30 -1.25 4.62", "Cu -5.07 -0.01 6.48", "Cu -3.78 -1.26 1.00 held", "Cu -2.52 0.00 2.78 held", "Cu -3.76 -3.80 4.66", "Cu -2.53 -2.52 6.47", "Cu -3.78 1.26 1.00 held", "Cu -5.04 -2.52 2.78 held", "Cu -3.77 -1.25 4.61", "Cu -2.52 0.02 6.47", "Cu -1.26 -1.26 1.00 held", "Cu 0.00 0.00 2.78 held", "Cu -8.83 -1.26 4.65", "Cu -7.58 0.01 6.37", "Cu -3.78 -3.78 1.00 held", "Cu -2.52 -2.52 2.78 held", "Cu -1.25 -1.25 4.63", "Cu 0.02 0.01 6.50", "Cu -8.81 -1.26 1.00 held", "Cu -7.55 0.00 2.78 held", "Cu -6.27 1.27 4.66", "Cu -7.50 -2.47 6.50", "O -7.74 6.38 8.15", "C -8.84 6.49 8.84", "O -9.89 7.06 8.41", "C -8.89 5.82 10.19", "C -9.52 4.42 10.07", "H -9.51 6.45 10.86", "H -7.87 5.76 10.60", "H -9.60 3.96 11.07", "H -10.53 4.49 9.63", "H -8.90 3.76 9.44", "O -7.33 2.21 8.43", "C -6.20 2.26 9.03", "O -5.09 2.55 8.48", "C -6.19 1.93 10.51", "C -7.14 0.78 10.86", "H -6.50 2.86 11.04", "H -5.15 1.72 10.81", "H -7.12 0.57 11.94", "H -8.17 1.03 10.57", "H -6.85 -0.13 10.32"]}, "run_times": ["rev-vdW-DF2 relaxation of a molecule in VASP, with the learned potential PET-MAD-S choosing the steps, 2 runs (11 atoms): 170 to 171 s each on 32 vCPUs (AMD EPYC, Intel Xeon).", "single points of a molecule in VASP, in rev-vdW-DF2, optB88-vdW, BEEF-vdW (11 atoms): 216 s on 32 vCPUs (AMD EPYC).", "single points of a molecule in VASP, in r²SCAN+rVV10 (11 atoms): 245 s on 32 vCPUs (AMD EPYC).", "rev-vdW-DF2 relaxation of a molecule in VASP, with the learned potential PET-MAD-S choosing the steps (2 atoms): 160 s on 8 vCPUs (AMD EPYC).", "single points of a molecule in VASP, in rev-vdW-DF2, optB88-vdW, BEEF-vdW (2 atoms): 206 s on 8 vCPUs (AMD EPYC).", "single points of a molecule in VASP, in r²SCAN+rVV10 (2 atoms): 183 s on 8 vCPUs (AMD EPYC).", "search over packings with the learned potential PET-MAD-S and D3, 2 runs (44 to 48 atoms): 331 to 367 s each on 32 vCPUs (AMD EPYC).", "rev-vdW-DF2 relaxation in VASP, with the learned potential PET-MAD-S choosing the steps, 17 runs (16 to 48 atoms): 516 to 4,010 s each on 16 vCPUs (AMD EPYC).", "single points in VASP, in rev-vdW-DF2, optB88-vdW, BEEF-vdW, 10 runs (16 to 48 atoms): 1,008 to 2,858 s each on 16 vCPUs (AMD EPYC, Intel Xeon).", "single points in VASP, in r²SCAN+rVV10, 6 runs (16 to 48 atoms): 610 to 1,776 s each on 32 vCPUs (AMD EPYC, Intel Xeon).", "single points in VASP, in rev-vdW-DF2, with spin, 3 runs (26 to 48 atoms): 773 to 920 s each on 16 vCPUs (AMD EPYC).", "search over packings with the learned potential PET-MAD-S and D3 (26 atoms): 191 s on 16 vCPUs (Intel Xeon)."]}